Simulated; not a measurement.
{"subject": "Diffusion of the Si interstitial along the (114)[1-10] symmetric tilt boundary of MoSi2 (C11b)", "series": ["Interstitials diffusing along the (114)[1-10] symmetric tilt boundary of MoSi2 (C11b), in which the moving element changes", "Diffusion of the Si interstitial along grain boundaries of MoSi2 (C11b), in which the boundary changes"], "method": "Plane-wave PAW r²SCAN, at a cutoff of 450 eV, with no spin–orbit coupling, zero-point energy, tunnelling or entropy. The periodic cell has 144 sites and one defect, 9.1 Å from its images. Its size is fixed, as are the atoms at its second boundary, 12.0 Å away. The perfect crystal's cell has 81 sites, and meshes that are about as dense. The perfect crystal's lowest form was also relaxed in r²SCAN in a cell of 432 sites. That changes its lowest energy by -0.67 eV in r²SCAN, -0.54 eV in PBEsol and -0.50 eV in RPBE, and the segregation energies count from there. The perfect crystal's barriers are still the smaller cell's. A learned potential proposed the defect's forms and the hops between them, some of several atoms at once, within about 4.5 Å of the boundary. An optimiser of ours then relaxed on r²SCAN's forces the forms that might be lowest, and the forms and saddles of the lowest routes, aiming at 0.03 eV/Å, on 4 k-points and with a Gaussian smearing of 0.25 eV. Those runs had no spin. Hops in which atoms pass from site to site in a ring round the cell, or that take an antisite about half its width from the rest of the defect, were left out. Each relaxed hop was traced from end to end, in steps that move no atom by more than about 1 Å, so a short one may have no points but its ends and its top. No frequencies were calculated. Each energy is a single point on 29 k-points, with a search for lower electronic states, extrapolated from a smearing of 0.15 eV. There the program solves a few k-points and interpolates to the rest, and the search's trials take a coarser mesh. The other methods are such single points on r²SCAN's deciding structures, on 29 k-points, scaled to their own volume of MoSi2: PBEsol (300 eV, lengths × 0.9978) and RPBE (300 eV, lengths × 1.0101). Lengths, charges and moments are r²SCAN's. A route is a chain of hops that carries the defect on without end, at least partly along the named direction, and its migration barrier is its highest point over that defect's lowest form. Forms with Si on the other element's site, beside an extra atom of that, were sought too, and a barrier counts from one if it's lowest. Hops to them weren't sought systematically, though any that turned up count, and that atom wasn't followed away. The clean boundary has the crystal's composition, and a strongly bound defect may mean that a real one doesn't. Each migration barrier counts from the lowest state in its own cell, so where the boundary binds the mover it can have a higher one than the crystal and still carry more.", "known_errors": "In random cases without a gap, a second search, twice as hard and on another potential, changed the easiest direction's value by 0.03 eV on average (2% of the mean value), and by over 0.1 eV in 4 of 32, and the other direction's by 0.02 eV on average (1% of the mean value), and by over 0.1 eV in 3 of 32. In tests, mostly of metals' grain boundaries, a new search in a cell of about twice the area changed the easiest direction's value by 0.15 eV on average (8% of the mean value), and by over 0.1 eV in 7 of 12, and the other direction's by 0.13 eV on average (6% of the mean value), and by over 0.1 eV in 3 of 11. One ordered boundary or interface at 0 K isn't a real one, which is more disordered and has many routes. In MoSi2 and WSi2 a defect's energy can converge slowly with the cell's size. So a weak binding's sign may differ at a lower coverage. ", "lab_check": "Too few measurements could be compared to pass or fail our migration barriers in conducting compounds. The mean error of r²SCAN was 1.56 eV for 3 loosely measured activation energies of guests in films of TiN (205% of their size, with all of ours too high). Such measurements disagree widely, and a film may have open gaps between its grains.", "clean_boundary": {"method": "r²SCAN", "crystal": "C11b", "disorientation_deg": 81.73, "energy_J_m2": 1.927, "excess_volume_A": 0.18, "work_of_separation_J_m2": 3.55, "roomiest_hole_radius_A": 2.0, "roomiest_hole_radius_in_the_bulk_A": 1.73, "repeat_in_coincidence_cells": 1, "found_by": "A search of 1,201 trials on interatomic potentials, ranked by the learned PET-MAD, varied the grains' slide, the boundary's number of atoms and its repeat, at the crystal's composition. r²SCAN relaxed the lowest candidates, and this is the lowest of those that ended soundly, or the simplest that ties with it."}, "in_the_perfect_crystal": [{"defect": "the Si interstitial", "searched": {"PET-MAD": {"starts": 91, "forms": 2, "paths": 93}, "r²SCAN": {"forms": 1, "paths": 1, "further_tops_looked_at": 4}}, "forms": [{"form": "A", "atoms_between_sites": ["Si"], "Si_atom_farthest_off_a_site": {"neighbours_A": {"Si": [2.18, 2.18, 2.18, 2.18], "Mo": [2.52, 2.53, 2.53, 2.53]}, "next_atom_beyond_those_A": 3.62, "Voronoi_volume_A3": 10.6, "from_the_nearest_Si_site_A": 1.73}, "host_atoms_well_off_their_sites": 1, "over_the_lowest_form_eV": {"r²SCAN": 0.0}}], "main_hops": [{"hop": 1, "between_forms": ["A", "A"], "atoms_that_move_A": [["Si", 1.35], ["Si", 1.35]], "Si_at_the_top": {"neighbours_A": {"Si": [2.23, 2.23, 2.25, 2.33], "Mo": [2.41, 2.41, 2.52]}, "next_atom_beyond_those_A": 3.04, "Voronoi_volume_A3": 11.7}, "top_over_its_two_ends_eV": {"r²SCAN": [0.42, 0.42]}, "top_over_the_lowest_form_eV": {"r²SCAN": 0.42}}], "lowest_route_in_any_direction": {"hops_in_a_repeat": 1, "repeat_A": 3.2, "highest_hop": 1, "migration_barrier_eV": {"r²SCAN": 0.42, "PBEsol": 0.41, "RPBE": 0.38}}}], "at_the_boundary": [{"defect": "the Si interstitial", "searched": {"PET-MAD": {"starts": 323, "forms": 23, "paths": 157}, "r²SCAN": {"forms": 8, "paths": 7, "further_tops_looked_at": 10}}, "forms": [{"form": "A", "atoms_between_sites": ["Si", "Si"], "Si_atom_farthest_off_a_site": {"height_A": 0.61, "neighbours_A": {"Si": [2.14, 2.33, 2.42, 2.71], "Mo": [2.32, 2.45, 2.47, 2.78]}, "next_atom_beyond_those_A": 3.08, "Voronoi_volume_A3": 12.3, "from_the_nearest_Si_site_A": 1.7}, "host_atoms_well_off_their_sites": 1, "over_the_lowest_form_eV": {"r²SCAN": 0.0}}, {"form": "B", "atoms_between_sites": ["Si", "Si", "Si"], "Si_atom_farthest_off_a_site": {"height_A": 0.25, "neighbours_A": {"Si": [2.24, 2.42, 2.53], "Mo": [2.47, 2.58, 2.61, 2.62]}, "next_atom_beyond_those_A": 2.89, "Voronoi_volume_A3": 13.8, "from_the_nearest_Si_site_A": 1.43}, "host_atoms_well_off_their_sites": 3, "over_the_lowest_form_eV": {"r²SCAN": 0.04}}, {"form": "C", "atoms_between_sites": ["Si", "Si", "Si", "Si"], "Si_atom_farthest_off_a_site": {"height_A": 0.53, "neighbours_A": {"Si": [2.11, 2.39, 2.67], "Mo": [2.35, 2.41, 2.62]}, "next_atom_beyond_those_A": 2.82, "Voronoi_volume_A3": 13.3, "from_the_nearest_Si_site_A": 1.63, "Bader_charge_e": 0.4}, "host_atoms_well_off_their_sites": 4, "over_the_lowest_form_eV": {"r²SCAN": 0.05}}, {"form": "D", "atoms_between_sites": ["Si", "Si", "Si", "Si"], "Si_atom_farthest_off_a_site": {"height_A": 0.62, "neighbours_A": {"Si": [2.29, 2.33, 2.47, 2.55, 2.79, 2.85], "Mo": [2.48, 2.48, 2.57]}, "next_atom_beyond_those_A": 3.27, "Voronoi_volume_A3": 13.1, "from_the_nearest_Si_site_A": 1.53}, "host_atoms_well_off_their_sites": 4, "over_the_lowest_form_eV": {"r²SCAN": 0.09}}, {"form": "E", "atoms_between_sites": ["Si", "Si", "Si", "Si", "Si", "Si"], "Si_atom_farthest_off_a_site": {"height_A": 0.55, "neighbours_A": {"Si": [2.14, 2.36, 2.72, 2.73], "Mo": [2.35, 2.45, 2.57, 2.71]}, "next_atom_beyond_those_A": 2.99, "Voronoi_volume_A3": 12.9, "from_the_nearest_Si_site_A": 1.67}, "host_atoms_well_off_their_sites": 6, "over_the_lowest_form_eV": {"r²SCAN": 0.12}}, {"form": "F", "atoms_between_sites": ["Si"], "Si_atom_farthest_off_a_site": {"height_A": 0.28, "neighbours_A": {"Si": [2.23, 2.25, 2.31, 2.48, 2.57, 2.61], "Mo": [2.45, 2.53, 2.66]}, "next_atom_beyond_those_A": 3.28, "Voronoi_volume_A3": 11.8, "from_the_nearest_Si_site_A": 1.85, "Bader_charge_e": -0.68}, "host_atoms_well_off_their_sites": 1, "over_the_lowest_form_eV": {"r²SCAN": 0.32}}, {"form": "G", "atoms_between_sites": ["Si", "Si", "Si", "Si", "Si"], "Si_atom_farthest_off_a_site": {"height_A": 0.6, "neighbours_A": {"Si": [2.12, 2.35, 2.53, 2.72], "Mo": [2.33, 2.47, 2.52, 2.77]}, "next_atom_beyond_those_A": 3.06, "Voronoi_volume_A3": 12.6, "from_the_nearest_Si_site_A": 1.69}, "host_atoms_well_off_their_sites": 5, "over_the_lowest_form_eV": {"r²SCAN": 0.79}}, {"form": "H", "atoms_between_sites": ["Si", "Si", "Si"], "Si_atom_farthest_off_a_site": {"height_A": 0.61, "neighbours_A": {"Si": [2.14, 2.37, 2.55, 2.71], "Mo": [2.34, 2.44, 2.47]}, "next_atom_beyond_those_A": 2.86, "Voronoi_volume_A3": 12.6, "from_the_nearest_Si_site_A": 1.7}, "host_atoms_well_off_their_sites": 3, "over_the_lowest_form_eV": {"r²SCAN": 1.18}}], "main_hops": [{"hop": 1, "between_forms": ["D", "B"], "atoms_that_move_A": [["Si", 1.1]], "Si_at_the_top": {"height_A": 0.45, "neighbours_A": {"Si": [2.27, 2.27], "Mo": [2.4]}, "next_atom_beyond_those_A": 2.64, "Voronoi_volume_A3": 14.5}, "top_over_its_two_ends_eV": {"r²SCAN": [0.06, 0.11]}, "top_over_the_lowest_form_eV": {"r²SCAN": 0.15}}, {"hop": 2, "between_forms": ["B", "C"], "atoms_that_move_A": [["Si", 1.23]], "Si_at_the_top": {"height_A": 0.32, "neighbours_A": {"Si": [2.15, 2.43, 2.57, 2.62, 2.76], "Mo": [2.37, 2.43]}, "next_atom_beyond_those_A": 3.0, "Voronoi_volume_A3": 13.5}, "top_over_its_two_ends_eV": {"r²SCAN": [0.24, 0.23]}, "top_over_the_lowest_form_eV": {"r²SCAN": 0.28}}, {"hop": 3, "between_forms": ["C", "D"], "atoms_that_move_A": [["Si", 1.29]], "Si_at_the_top": {"height_A": 1.24, "neighbours_A": {"Si": [2.15, 2.43, 2.55, 2.62, 2.8], "Mo": [2.37, 2.44]}, "next_atom_beyond_those_A": 2.94, "Voronoi_volume_A3": 13.5}, "top_over_its_two_ends_eV": {"r²SCAN": [0.27, 0.24]}, "top_over_the_lowest_form_eV": {"r²SCAN": 0.32}}, {"hop": 4, "between_forms": ["A", "F"], "atoms_that_move_A": [["Si", 1.53]], "Si_at_the_top": {"height_A": 0.5, "neighbours_A": {"Si": [2.17, 2.31, 2.51, 2.52, 2.74], "Mo": [2.31, 2.36]}, "next_atom_beyond_those_A": 2.81, "Voronoi_volume_A3": 12.4, "Bader_charge_e": -0.46}, "top_over_its_two_ends_eV": {"r²SCAN": [0.61, 0.29]}, "top_over_the_lowest_form_eV": {"r²SCAN": 0.61}}, {"hop": 5, "between_forms": ["A", "H"], "atoms_that_move_A": [["Si", 1.59]], "Si_at_the_top": {"height_A": 0.89, "neighbours_A": {"Si": [2.26, 2.28, 2.71], "Mo": [2.44, 2.46, 2.56]}, "next_atom_beyond_those_A": 2.96, "Voronoi_volume_A3": 14.3}, "top_over_its_two_ends_eV": {"r²SCAN": [1.36, 0.18]}, "top_over_the_lowest_form_eV": {"r²SCAN": 1.36}}, {"hop": 6, "between_forms": ["H", "F"], "atoms_that_move_A": [["Si", 2.16], ["Si", 2.05]], "Si_at_the_top": {"height_A": 1.92, "neighbours_A": {"Si": [2.38, 2.44, 2.73, 2.74, 2.85], "Mo": [2.4, 2.53, 2.71]}, "next_atom_beyond_those_A": 2.99, "Voronoi_volume_A3": 14.9, "Bader_charge_e": 0.05}, "top_over_its_two_ends_eV": {"r²SCAN": [0.39, 1.25]}, "top_over_the_lowest_form_eV": {"r²SCAN": 1.57}}], "lowest_route_along_[1-10]": {"hops_in_a_repeat": 3, "repeat_A": {"[1-10]": 4.53, "[22-1]": 0.0}, "highest_hop": 3, "migration_barrier_eV": {"r²SCAN": 0.32, "PBEsol": 0.28, "RPBE": 0.29}}, "lowest_route_along_[22-1]": {"hops_in_a_repeat": 3, "repeat_A": {"[1-10]": 2.26, "[22-1]": 5.98}, "highest_hop": 6, "migration_barrier_eV": {"r²SCAN": 1.57, "PBEsol": 1.55, "RPBE": 1.39}}}], "result": {"in the perfect crystal": {"migration_barrier_eV": {"r²SCAN": 0.42, "PBEsol": 0.41, "RPBE": 0.38}}, "along [1-10]": {"migration_barrier_eV": {"r²SCAN": 0.32, "PBEsol": 0.28, "RPBE": 0.29}}, "along [22-1]": {"migration_barrier_eV": {"r²SCAN": 1.57, "PBEsol": 1.55, "RPBE": 1.39}}, "segregation_energy_eV_negative_if_bound": {"r²SCAN": -3.12, "PBEsol": -3.25, "RPBE": -3.08}, "easiest_top_over_the_lowest_state_in_the_perfect_crystal_eV": {"r²SCAN": -2.79, "PBEsol": -2.97, "RPBE": -2.79}, "easiest_direction_less_the_perfect_crystal_eV": {"r²SCAN": -0.1, "PBEsol": -0.13, "RPBE": -0.09}, "agreement": "The methods agree on the sign. In r²SCAN, PBEsol and RPBE the migration barrier is lower along the boundary. They span 0.04 eV, or 31% of the largest.", "with_the_segregation_energy_counted": {"about": "That difference plus the segregation energy is the change in the activation energy of the flux that this defect carries, while it's dilute and in equilibrium with the perfect crystal. A strongly bound one soon fills its sites, and then gains less. Another defect may carry more.", "easiest_direction_less_the_perfect_crystal_eV": {"r²SCAN": -3.21, "PBEsol": -3.39, "RPBE": -3.17}, "agreement": "The methods agree on the sign. In r²SCAN, PBEsol and RPBE that flux has a lower activation energy along the boundary. They span 0.22 eV, or 6% of the largest."}, "log10_rates": {"about": "The common logarithm of (kT/h) exp(−E/kT), per second, with that migration barrier as E. The prefactor is assumed, and entropies and correlation are left out, so it may be off by a few powers of ten. It's for a defect that is already there.", "at_100_C": {"easiest direction": {"r²SCAN": 8.6, "PBEsol": 9.1, "RPBE": 9.0, "spread": 0.5}, "perfect crystal": {"r²SCAN": 7.2, "PBEsol": 7.4, "RPBE": 7.8, "spread": 0.6}}, "at_400_C": {"easiest direction": {"r²SCAN": 10.8, "PBEsol": 11.1, "RPBE": 11.0, "spread": 0.3}, "perfect crystal": {"r²SCAN": 10.0, "PBEsol": 10.1, "RPBE": 10.3, "spread": 0.3}}}}, "structures": {"of": "the Si interstitial, at the boundary, relaxed in r²SCAN", "cell_A": [[6.792, -5.9819, 0.0], [6.792, 5.9819, 0.0], [0.0, 0.0, 24.0344]], "boundary_at_z_A": 12.02, "symbols": "Mo Mo Mo Mo Mo Mo Si Si Si Si Si Si Si Si Si Si Si Si Si Si Si Si Si Si Mo Mo Mo Mo Mo Mo Mo Mo Mo Mo Mo Mo Mo Mo Mo Mo Mo Mo Mo Mo Mo Mo Mo Mo Mo Mo Mo Mo Mo Mo Mo Mo Mo Mo Mo Mo Mo Mo Mo Mo Mo Mo Si Si Si Si Si Si Si Si Si Si Si Si Si Si Si Si Si Si Si Si Si Si Si Si Si Si Si Si Si Si Si Si Si Si Si Si Si Si Si Si Si Si Si Si Si Si Si Si Si Si Si Si Si Si Si Si Si Si Si Si Si Si Si Si Si Si Si Si Si Si Si Si Si Si Si Si Si Si Si", "lowest_form_A": [[0.06, 5.03, 0.49], [-0.24, 0.86, 22.92], [4.58, 5.03, 0.49], [4.29, 0.86, 22.92], [9.11, 5.03, 0.49], [8.82, 0.86, 22.92], [0.8, 2.63, 0.24], [2.66, 1.52, 0.98], [2.45, 4.25, 1.65], [2.05, 0.12, 22.04], [-0.24, 3.44, 22.35], [2.27, 4.42, 23.31], [5.33, 2.63, 0.24], [7.18, 1.52, 0.98], [6.98, 4.25, 1.65], [6.58, 0.12, 22.04], [4.29, 3.44, 22.35], [6.79, 4.42, 23.31], [9.86, 2.63, 0.24], [11.71, 1.52, 0.98], [11.51, 4.25, 1.65], [11.11, 0.12, 22.04], [8.82, 3.44, 22.35], [11.32, 4.42, 23.31], [0.24, 0.78, 2.04], [2.46, 2.51, 3.49], [0.2, 4.22, 4.96], [-2.07, 5.93, 6.42], [2.45, 1.66, 7.91], [0.17, 3.36, 9.36], [2.48, 5.11, 10.88], [2.25, 0.87, 12.49], [2.05, 5.17, 14.12], [-0.17, 3.47, 15.58], [2.07, 1.76, 17.05], [4.33, 0.05, 18.53], [-0.2, 4.34, 20.0], [2.07, 2.63, 21.44], [4.77, 0.78, 2.05], [6.99, 2.5, 3.49], [4.73, 4.21, 4.96], [2.46, 5.93, 6.43], [6.98, 1.65, 7.91], [4.71, 3.36, 9.34], [7.0, 5.13, 10.77], [6.81, 0.97, 12.5], [6.58, 5.19, 14.15], [4.35, 3.47, 15.55], [6.61, 1.76, 17.05], [8.86, 0.04, 18.52], [4.33, 4.34, 20.0], [6.6, 2.63, 21.44], [9.3, 0.78, 2.04], [11.52, 2.5, 3.49], [9.26, 4.21, 4.95], [6.98, 5.93, 6.42], [11.49, 1.65, 7.91], [9.22, 3.34, 9.29], [11.46, 5.11, 10.77], [11.28, 0.98, 12.52], [11.13, 5.19, 14.23], [8.88, 3.44, 15.64], [11.13, 1.75, 17.07], [13.39, 0.05, 18.52], [8.86, 4.34, 20.01], [11.13, 2.63, 21.45], [0.17, 3.35, 2.54], [0.21, 5.93, 2.99], [2.46, 5.08, 4.03], [0.19, 1.66, 4.46], [2.46, 0.8, 5.46], [2.46, 3.36, 5.93], [0.18, 2.53, 6.96], [0.19, 5.09, 7.43], [2.44, 4.24, 8.43], [0.15, 0.81, 8.85], [0.22, 5.87, 9.99], [2.51, 2.57, 10.31], [0.02, 1.56, 11.25], [1.53, 3.31, 12.29], [-0.27, 4.51, 13.1], [-2.4, 3.41, 12.5], [2.12, 2.62, 14.59], [2.08, 0.11, 15.13], [-0.19, 0.9, 16.11], [2.09, 4.32, 16.55], [-0.18, 5.19, 17.56], [-0.19, 2.61, 18.03], [2.07, 3.46, 19.05], [2.07, 0.9, 19.52], [-0.2, 1.74, 20.51], [2.06, 5.19, 20.95], [4.69, 3.35, 2.54], [4.74, 5.93, 2.98], [6.99, 5.08, 4.02], [4.72, 1.65, 4.46], [6.98, 0.79, 5.47], [6.98, 3.36, 5.93], [4.72, 2.52, 6.95], [4.71, 5.09, 7.42], [6.95, 4.24, 8.38], [4.74, 0.81, 8.85], [4.68, 5.87, 9.97], [6.97, 2.52, 10.3], [4.59, 1.59, 11.26], [6.12, 3.4, 12.32], [4.18, 4.43, 13.01], [4.38, 1.68, 13.69], [6.64, 2.61, 14.6], [6.62, 0.05, 15.08], [4.36, 0.91, 16.12], [6.6, 4.32, 16.57], [4.34, 5.18, 17.56], [4.34, 2.62, 18.02], [6.59, 3.46, 19.05], [6.59, 0.9, 19.52], [4.33, 1.74, 20.51], [6.58, 5.2, 20.95], [9.22, 3.35, 2.53], [9.27, 5.93, 2.98], [11.52, 5.08, 4.02], [9.25, 1.64, 4.44], [11.51, 0.79, 5.46], [11.52, 3.36, 5.93], [9.24, 2.48, 6.89], [9.24, 5.09, 7.37], [11.52, 4.23, 8.38], [9.24, 0.78, 8.88], [9.23, 6.02, 9.82], [11.5, 2.53, 10.3], [9.12, 1.59, 11.27], [9.22, 4.3, 11.4], [8.8, 4.39, 13.5], [8.93, 1.67, 13.69], [11.16, 2.58, 14.7], [11.12, 0.02, 15.06], [8.87, 0.88, 16.1], [11.15, 4.33, 16.6], [8.87, 5.18, 17.58], [8.87, 2.59, 18.08], [11.13, 3.46, 19.06], [11.12, 0.89, 19.52], [8.86, 1.74, 20.52], [11.11, 5.2, 20.95], [-0.16, 1.7, 13.7]], "top_of_the_easiest_route_A": [[0.06, 5.03, 0.49], [-0.24, 0.86, 22.92], [4.58, 5.03, 0.49], [4.29, 0.86, 22.92], [9.11, 5.03, 0.49], [8.82, 0.86, 22.92], [0.8, 2.63, 0.24], [2.66, 1.52, 0.98], [2.45, 4.25, 1.65], [2.05, 0.12, 22.04], [-0.24, 3.44, 22.35], [2.27, 4.42, 23.31], [5.33, 2.63, 0.24], [7.18, 1.52, 0.98], [6.98, 4.25, 1.65], [6.58, 0.12, 22.04], [4.29, 3.44, 22.35], [6.79, 4.42, 23.31], [9.86, 2.63, 0.24], [11.71, 1.52, 0.98], [11.51, 4.25, 1.65], [11.11, 0.12, 22.04], [8.82, 3.44, 22.35], [11.32, 4.42, 23.31], [0.26, 0.79, 2.06], [2.49, 2.52, 3.5], [0.24, 4.23, 4.97], [-2.02, 5.96, 6.44], [2.5, 1.69, 7.92], [0.23, 3.41, 9.39], [2.5, 5.15, 10.84], [2.21, 0.94, 12.5], [2.02, 5.15, 14.15], [-0.22, 3.42, 15.6], [2.05, 1.73, 17.05], [4.3, 0.03, 18.51], [-0.22, 4.32, 20.0], [2.06, 2.62, 21.44], [4.79, 0.79, 2.06], [7.02, 2.52, 3.5], [4.77, 4.24, 4.98], [2.51, 5.95, 6.45], [7.05, 1.7, 7.92], [4.77, 3.39, 9.4], [7.11, 5.15, 10.86], [6.76, 1.01, 12.47], [6.48, 5.17, 14.16], [4.3, 3.45, 15.57], [6.56, 1.73, 17.04], [8.83, 0.03, 18.52], [4.31, 4.32, 20.0], [6.59, 2.62, 21.44], [9.32, 0.79, 2.06], [11.54, 2.52, 3.5], [9.3, 4.23, 4.97], [7.03, 5.96, 6.45], [11.56, 1.68, 7.94], [9.31, 3.42, 9.4], [11.66, 5.12, 10.77], [11.37, 0.98, 12.49], [11.04, 5.17, 14.09], [8.82, 3.43, 15.58], [11.08, 1.74, 17.05], [13.36, 0.03, 18.52], [8.84, 4.32, 20.0], [11.12, 2.62, 21.44], [0.18, 3.36, 2.54], [0.24, 5.94, 2.99], [2.5, 5.1, 4.03], [0.22, 1.67, 4.47], [2.5, 0.81, 5.47], [2.5, 3.38, 5.94], [0.24, 2.54, 6.96], [0.25, 5.11, 7.41], [2.51, 4.27, 8.43], [0.21, 0.83, 8.88], [0.29, 5.97, 9.87], [2.5, 2.58, 10.29], [0.14, 1.65, 11.27], [2.19, 3.34, 12.49], [0.25, 4.56, 11.93], [-1.57, 3.38, 12.67], [2.04, 2.58, 14.7], [2.04, -0.03, 15.01], [-0.23, 0.87, 16.11], [2.03, 4.31, 16.57], [-0.23, 5.17, 17.54], [-0.22, 2.61, 18.01], [2.04, 3.44, 19.05], [2.04, 0.88, 19.51], [-0.22, 1.74, 20.5], [2.04, 5.19, 20.94], [4.71, 3.36, 2.54], [4.76, 5.94, 2.99], [7.02, 5.1, 4.03], [4.76, 1.67, 4.47], [7.03, 0.81, 5.47], [7.03, 3.39, 5.94], [4.77, 2.55, 6.97], [4.77, 5.11, 7.44], [7.02, 4.27, 8.43], [4.8, 0.83, 8.85], [4.79, 5.91, 10.01], [7.1, 2.54, 10.29], [4.56, 1.54, 11.24], [5.92, 3.39, 12.12], [4.23, 4.51, 13.15], [4.35, 1.67, 13.69], [6.53, 2.55, 14.64], [6.52, -0.05, 14.97], [4.31, 0.86, 16.08], [6.56, 4.3, 16.57], [4.3, 5.17, 17.56], [4.3, 2.59, 18.03], [6.57, 3.44, 19.05], [6.56, 0.88, 19.51], [4.31, 1.73, 20.5], [6.57, 5.19, 20.94], [9.24, 3.36, 2.54], [9.29, 5.94, 2.99], [11.55, 5.1, 4.03], [9.28, 1.67, 4.46], [11.56, 0.81, 5.48], [11.56, 3.38, 5.94], [9.3, 2.52, 6.93], [9.3, 5.11, 7.4], [11.58, 4.25, 8.39], [9.33, 0.83, 8.88], [9.29, 5.99, 9.86], [11.52, 2.54, 10.37], [9.24, 1.67, 11.3], [9.57, 4.44, 11.67], [8.23, 3.86, 13.26], [8.98, 1.59, 13.69], [11.07, 2.61, 14.66], [11.05, 0.03, 15.1], [8.79, 0.86, 16.1], [11.11, 4.32, 16.53], [8.83, 5.17, 17.55], [8.82, 2.58, 18.04], [11.1, 3.45, 19.04], [11.1, 0.88, 19.51], [8.84, 1.73, 20.51], [11.1, 5.19, 20.94], [-0.06, 1.63, 13.72]]}, "run_times": ["search for forms and paths on the learned potential PET-MAD (145 atoms): 2,249 s on 16 vCPUs (AMD EPYC).", "r²SCAN relaxations of forms, paths and saddles in the DFT code, 18 runs (82 to 145 atoms): 152 to 1,975 s each on 8 vCPUs (AMD EPYC, Intel Xeon).", "search for forms and paths on the learned potential PET-MAD, 8 runs (82 to 145 atoms): 2 to 953 s each on 8 vCPUs (AMD EPYC, Intel Xeon).", "r²SCAN single point, with a search for lower electronic states, in the DFT code, 14 runs (145 atoms): 514 to 878 s each on 16 vCPUs (AMD EPYC 9755, Intel Xeon 6975P-C).", "PBEsol stresses of the perfect crystal, for its lattice, in the DFT code (3 atoms): 20 s on 16 vCPUs (AMD EPYC).", "PBEsol single point, with a search for lower electronic states, in the DFT code, 7 runs (145 to 433 atoms): 15 to 35 s each on one H100.", "RPBE stresses of the perfect crystal, for its lattice, in the DFT code (3 atoms): 19 s on 16 vCPUs (AMD EPYC).", "RPBE single point, with a search for lower electronic states, in the DFT code, 7 runs (145 to 433 atoms): 15 to 32 s each on one H100.", "r²SCAN single point, with a search for lower electronic states, in the DFT code (144 atoms): 28 s on one H200.", "PBEsol single point, with a search for lower electronic states, in the DFT code (144 atoms): 20 s on one H200.", "RPBE single point, with a search for lower electronic states, in the DFT code (144 atoms): 15 s on one H200.", "r²SCAN single point, with a search for lower electronic states, in the DFT code, 4 runs (81 to 82 atoms): 231 to 325 s each on 8 vCPUs (AMD EPYC).", "PBEsol single point, with a search for lower electronic states, in the DFT code, 4 runs (81 to 82 atoms): 78 to 138 s each on 8 vCPUs (AMD EPYC).", "RPBE single point, with a search for lower electronic states, in the DFT code, 4 runs (81 to 82 atoms): 99 to 140 s each on 8 vCPUs (AMD EPYC).", "r²SCAN relaxation (82 atoms): 74 s on 8 vCPUs (AMD EPYC).", "rev-vdW-DF2 stresses of the perfect crystal, for its lattice, in the DFT code (3 atoms): 36 s on 16 vCPUs (Intel Xeon).", "rev-vdW-DF2 single point, with a search for lower electronic states, in the DFT code, 2 runs (81 to 82 atoms): 112 to 113 s each on 8 vCPUs (AMD EPYC).", "r²SCAN relaxation (433 atoms): 16 s on one H100.", "r²SCAN single point, with a search for lower electronic states, in the DFT code, 2 runs (432 to 433 atoms): 57 to 69 s each on one H100.", "rev-vdW-DF2 single point, with a search for lower electronic states, in the DFT code, 2 runs (432 to 433 atoms): 23 to 34 s each on one H100."]}